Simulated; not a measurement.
{"series": "The cleavage of LiNbO3-type crystals on (1 0 -1 0)", "what_changes": "the crystal", "about": "These values are gathered from the members' own records, and the series may have further members that aren't given here. A pair of members is compared in the methods that have both. The methods disagree on it if two put it in opposite orders, each by more than any stated margin, and it's otherwise too close to tell if one is within that margin. Signs are counted likewise. A percentage is null where the mean size is within the margin. Agreement between methods doesn't show that they're right.", "quantities": [{"quantity": "the lowest relaxed work of separation, in J/m²", "methods_and_checks": ["The work of separation is the energy to part the crystal at a cut, per unit area, and so is the sum of the two new faces' energies. The rigid one moves the two sides apart with no atom relaxed, and the traction is its slope with the opening. r²SCAN relaxed a member in VASP 6.6.1 (a patched build), and any other functional is a single point on its structures, strained to its own lattice but for HSE06 and r²SCAN+rVV10. On the cases calculated so far, the main method missed its check against published measurements, most of them taken from abstracts or at second hand: Griffith's toughness was off by 31% (0.18 MPa√m) at the median of 37 measured planes of brittle crystals, and too low in 25, and the order was right in 92% of the pairs whose measurements differ by over 30%. The plane of lowest toughness was one that is seen to cleave most readily in 36 of 47 crystals."], "members": [{"member": "LiNbO3", "note": "No wider cell was searched. A trial of moments didn't converge, so a lower magnetic state may have been missed. One of the structures that were tried didn't converge, or ran out of time, so a lower one may have been missed. The clean slab's relaxation reaches its held middle, whose bonds changed by up to 4.8% and whose forces reach 0.9 eV/Å. So a thicker slab may give a lower work. The cut's two faces differ, and charge or a field can pass between them through so thin a slab. The work may then depend on its thickness. The rigid cut has no gap, as is usual for a polar cut, whose work may be much lower with a stepped cut in a larger cell than was searched. ", "r2SCAN": 2.39, "PBEsol": 2.21, "r2SCAN+rVV10": 2.81, "HSE06": 2.06}, {"member": "LiTaO3", "note": "No wider cell was searched. One of the structures that were tried didn't converge, or ran out of time, so a lower one may have been missed. The clean slab's relaxation reaches its held middle, whose bonds changed by up to 8.2% and whose forces reach 2.3 eV/Å. So a thicker slab may give a lower work. Atoms over 2 Å below the clean slab's faces moved by up to 1.6 Å, which in a metastable crystal may begin another phase. Part of the gain would then be the crystal's, and grow with the slab's thickness. The cut's two faces differ, and charge or a field can pass between them through so thin a slab. The work may then depend on its thickness.", "r2SCAN": 2.88, "PBEsol": 2.67, "r2SCAN+rVV10": 3.32, "HSE06": 2.53}], "agreement": {"margin": 0.03, "all methods": {"on_each_member's_sign": {"agree": 2, "disagree": 0}, "on_each_pair's_order": {"agree": 1, "disagree": 0}}, "PBEsol against r2SCAN": {"on_each_member's_sign": {"agree": 2, "disagree": 0}, "on_each_pair's_order": {"agree": 1, "disagree": 0}, "mean_difference": -0.195, "mean_absolute_difference_as_percent_of_the_mean_size": 7.4, "mean_absolute_difference_in_changes_between_members_as_percent_of_their_mean_size": 6.1}, "r2SCAN+rVV10 against r2SCAN": {"on_each_member's_sign": {"agree": 2, "disagree": 0}, "on_each_pair's_order": {"agree": 1, "disagree": 0}, "mean_difference": 0.43, "mean_absolute_difference_as_percent_of_the_mean_size": 16.3, "mean_absolute_difference_in_changes_between_members_as_percent_of_their_mean_size": 4.1}, "HSE06 against r2SCAN": {"on_each_member's_sign": {"agree": 2, "disagree": 0}, "on_each_pair's_order": {"agree": 1, "disagree": 0}, "mean_difference": -0.34, "mean_absolute_difference_as_percent_of_the_mean_size": 12.9, "mean_absolute_difference_in_changes_between_members_as_percent_of_their_mean_size": 4.1}}}, {"quantity": "the rigid work of separation, in J/m²", "methods_and_checks": ["The work of separation is the energy to part the crystal at a cut, per unit area, and so is the sum of the two new faces' energies. The rigid one moves the two sides apart with no atom relaxed, and the traction is its slope with the opening. r²SCAN relaxed a member in VASP 6.6.1 (a patched build), and any other functional is a single point on its structures, strained to its own lattice but for HSE06 and r²SCAN+rVV10. On the cases calculated so far, the main method missed its check against published measurements, most of them taken from abstracts or at second hand: Griffith's toughness was off by 31% (0.18 MPa√m) at the median of 37 measured planes of brittle crystals, and too low in 25, and the order was right in 92% of the pairs whose measurements differ by over 30%. The plane of lowest toughness was one that is seen to cleave most readily in 36 of 47 crystals."], "members": [{"member": "LiNbO3", "note": "No wider cell was searched. A trial of moments didn't converge, so a lower magnetic state may have been missed. One of the structures that were tried didn't converge, or ran out of time, so a lower one may have been missed. The clean slab's relaxation reaches its held middle, whose bonds changed by up to 4.8% and whose forces reach 0.9 eV/Å. So a thicker slab may give a lower work. The cut's two faces differ, and charge or a field can pass between them through so thin a slab. The work may then depend on its thickness. The rigid cut has no gap, as is usual for a polar cut, whose work may be much lower with a stepped cut in a larger cell than was searched. ", "r2SCAN": 5.55, "PBEsol": 5.25, "r2SCAN+rVV10": 5.92}, {"member": "LiTaO3", "note": "No wider cell was searched. One of the structures that were tried didn't converge, or ran out of time, so a lower one may have been missed. The clean slab's relaxation reaches its held middle, whose bonds changed by up to 8.2% and whose forces reach 2.3 eV/Å. So a thicker slab may give a lower work. Atoms over 2 Å below the clean slab's faces moved by up to 1.6 Å, which in a metastable crystal may begin another phase. Part of the gain would then be the crystal's, and grow with the slab's thickness. The cut's two faces differ, and charge or a field can pass between them through so thin a slab. The work may then depend on its thickness.", "r2SCAN": 6.23, "PBEsol": 5.88, "r2SCAN+rVV10": 6.62}], "agreement": {"margin": 0.03, "all methods": {"on_each_member's_sign": {"agree": 2, "disagree": 0}, "on_each_pair's_order": {"agree": 1, "disagree": 0}}, "PBEsol against r2SCAN": {"on_each_member's_sign": {"agree": 2, "disagree": 0}, "on_each_pair's_order": {"agree": 1, "disagree": 0}, "mean_difference": -0.325, "mean_absolute_difference_as_percent_of_the_mean_size": 5.5, "mean_absolute_difference_in_changes_between_members_as_percent_of_their_mean_size": 7.4}, "r2SCAN+rVV10 against r2SCAN": {"on_each_member's_sign": {"agree": 2, "disagree": 0}, "on_each_pair's_order": {"agree": 1, "disagree": 0}, "mean_difference": 0.38, "mean_absolute_difference_as_percent_of_the_mean_size": 6.5, "mean_absolute_difference_in_changes_between_members_as_percent_of_their_mean_size": 2.9}}}, {"quantity": "the peak of the rigid traction, in GPa", "methods_and_checks": ["The work of separation is the energy to part the crystal at a cut, per unit area, and so is the sum of the two new faces' energies. The rigid one moves the two sides apart with no atom relaxed, and the traction is its slope with the opening. r²SCAN relaxed a member in VASP 6.6.1 (a patched build), and any other functional is a single point on its structures, strained to its own lattice but for HSE06 and r²SCAN+rVV10. On the cases calculated so far, the main method missed its check against published measurements, most of them taken from abstracts or at second hand: Griffith's toughness was off by 31% (0.18 MPa√m) at the median of 37 measured planes of brittle crystals, and too low in 25, and the order was right in 92% of the pairs whose measurements differ by over 30%. The plane of lowest toughness was one that is seen to cleave most readily in 36 of 47 crystals."], "members": [{"member": "LiNbO3", "note": "No wider cell was searched. A trial of moments didn't converge, so a lower magnetic state may have been missed. One of the structures that were tried didn't converge, or ran out of time, so a lower one may have been missed. The clean slab's relaxation reaches its held middle, whose bonds changed by up to 4.8% and whose forces reach 0.9 eV/Å. So a thicker slab may give a lower work. The cut's two faces differ, and charge or a field can pass between them through so thin a slab. The work may then depend on its thickness. The rigid cut has no gap, as is usual for a polar cut, whose work may be much lower with a stepped cut in a larger cell than was searched. ", "r2SCAN": 36.4, "PBEsol": 35.4, "r2SCAN+rVV10": 37.6}, {"member": "LiTaO3", "note": "No wider cell was searched. One of the structures that were tried didn't converge, or ran out of time, so a lower one may have been missed. The clean slab's relaxation reaches its held middle, whose bonds changed by up to 8.2% and whose forces reach 2.3 eV/Å. So a thicker slab may give a lower work. Atoms over 2 Å below the clean slab's faces moved by up to 1.6 Å, which in a metastable crystal may begin another phase. Part of the gain would then be the crystal's, and grow with the slab's thickness. The cut's two faces differ, and charge or a field can pass between them through so thin a slab. The work may then depend on its thickness.", "r2SCAN": 42.9, "PBEsol": 41.0, "r2SCAN+rVV10": 44.1}], "agreement": {"margin": 0.3, "all methods": {"on_each_member's_sign": {"agree": 2, "disagree": 0}, "on_each_pair's_order": {"agree": 1, "disagree": 0}}, "PBEsol against r2SCAN": {"on_each_member's_sign": {"agree": 2, "disagree": 0}, "on_each_pair's_order": {"agree": 1, "disagree": 0}, "mean_difference": -1.45, "mean_absolute_difference_as_percent_of_the_mean_size": 3.7, "mean_absolute_difference_in_changes_between_members_as_percent_of_their_mean_size": 13.8}, "r2SCAN+rVV10 against r2SCAN": {"on_each_member's_sign": {"agree": 2, "disagree": 0}, "on_each_pair's_order": {"agree": 1, "disagree": 0}, "mean_difference": 1.2, "mean_absolute_difference_as_percent_of_the_mean_size": 3.0, "mean_absolute_difference_in_changes_between_members_as_percent_of_their_mean_size": 0.0}}}, {"quantity": "Griffith's toughness at its least, in MPa√m", "methods_and_checks": ["The work of separation is the energy to part the crystal at a cut, per unit area, and so is the sum of the two new faces' energies. The rigid one moves the two sides apart with no atom relaxed, and the traction is its slope with the opening. r²SCAN relaxed a member in VASP 6.6.1 (a patched build), and any other functional is a single point on its structures, strained to its own lattice but for HSE06 and r²SCAN+rVV10. On the cases calculated so far, the main method missed its check against published measurements, most of them taken from abstracts or at second hand: Griffith's toughness was off by 31% (0.18 MPa√m) at the median of 37 measured planes of brittle crystals, and too low in 25, and the order was right in 92% of the pairs whose measurements differ by over 30%. The plane of lowest toughness was one that is seen to cleave most readily in 36 of 47 crystals."], "members": [{"member": "LiNbO3", "note": "No wider cell was searched. A trial of moments didn't converge, so a lower magnetic state may have been missed. One of the structures that were tried didn't converge, or ran out of time, so a lower one may have been missed. The clean slab's relaxation reaches its held middle, whose bonds changed by up to 4.8% and whose forces reach 0.9 eV/Å. So a thicker slab may give a lower work. The cut's two faces differ, and charge or a field can pass between them through so thin a slab. The work may then depend on its thickness. The rigid cut has no gap, as is usual for a polar cut, whose work may be much lower with a stepped cut in a larger cell than was searched. ", "r2SCAN": 0.65}, {"member": "LiTaO3", "note": "No wider cell was searched. One of the structures that were tried didn't converge, or ran out of time, so a lower one may have been missed. The clean slab's relaxation reaches its held middle, whose bonds changed by up to 8.2% and whose forces reach 2.3 eV/Å. So a thicker slab may give a lower work. Atoms over 2 Å below the clean slab's faces moved by up to 1.6 Å, which in a metastable crystal may begin another phase. Part of the gain would then be the crystal's, and grow with the slab's thickness. The cut's two faces differ, and charge or a field can pass between them through so thin a slab. The work may then depend on its thickness.", "r2SCAN": 0.82}]}]}